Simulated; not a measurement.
{"formula": "Nb2MoSb", "space_group": "Ama2", "property": "plasma frequency and Fermi velocity", "method": {"name": "r²SCAN", "program": "The DFT code and BoltzTraP2 26.3.1", "known_error": "In our tests on 28 metals, its plasma frequencies missed the measured ones by 13% in the median and were mostly too high, most of all in the magnets Fe and FeSn, at 1.7 and 2.6 times the measured."}, "notes": ["BoltzTraP2 interpolated the bands from 250 irreducible k-points. The sums over the Fermi surface are at 300 K, without spin–orbit coupling. The plasma frequency is Drude's, unscreened. All electrons are taken to have one mean free path λ, which isn't calculated. Correlations that make electrons heavier are left out."], "values": {"plasma_frequency_eV": 4.05, "rms_fermi_velocity_1e5_m_per_s": 4.73, "resistivity_times_mean_free_path_1e-16_ohm_m2": 14.7, "lowest_plasma_frequency_eV": 3.86, "highest_plasma_frequency_eV": 4.16, "resistivity_times_mean_free_path_along_best_axis_1e-16_ohm_m2": 14.0, "resistivity_times_mean_free_path_along_worst_axis_1e-16_ohm_m2": 15.7}, "structure": {"cell": {"a": 5.213, "b": 7.368, "c": 7.358}, "sites": [["Nb", "4a", 0, 0, 0], ["Nb", "4b", 0.25, 0.1238, 0.3758], ["Mo", "4b", 0.25, 0.3748, 0.1248], ["Sb", "4b", 0.25, 0.2483, 0.7497]], "relaxed_in": "r²SCAN", "starting_structure": "a guess, made by putting other elements into another crystal's structure, and relaxing or resizing it with learned potentials"}, "ground_state": {"method": "r²SCAN", "program": "dft", "energy_above_hull_meV_per_atom": 14, "magnetic_order": "none"}, "notes_on_the_results": {"notes": ["The plasma frequency is 4.16 eV along b, 4.12 along c and 3.86 along a, with a root mean square of 4.05. On their own k-mesh, these sums have 0.50 states per eV and atom at the Fermi level.", "The resistivity times λ is 14.0 × 10⁻¹⁶ Ω m² along b, 14.4 along c and 15.7 along a, with a harmonic mean of 14.7."]}, "run_times": {"this_property": ["r²SCAN single point with band energies (8 atoms, 320 k-points, bands at 93 k-points): 21 s on 4 vCPUs (AMD EPYC).", "r²SCAN single point with band energies, 2 runs (8 atoms, 320 k-points): 14 s (bands at 250 k-points) and 17 s (bands at 320 k-points) on 16 vCPUs (AMD EPYC).", "BoltzTraP2, band interpolation and Boltzmann transport, 2 runs (8 atoms): 4 s (6 bands, 250 irreducible k-points) and 5 s (7 bands, 93 irreducible k-points) on 4 vCPUs (AMD EPYC).", "Together these used 10 vCPU-minutes."]}}